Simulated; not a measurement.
{"property": "segregation of a dopant, solute or vacancy to a planar fault", "host": "CdTe", "host_structure": "zinc-blende", "fault": "intrinsic stacking fault on (1 1 1)", "guest": "Mg on a site of Cd, neutral", "series": ["Guests on sites of Cd at the intrinsic stacking fault on (1 1 1) in zinc-blende CdTe"], "definition": "A segregation energy is that of the cell with the guest at a site, less that with it at the reference, 8.1 Å from the fault's middle. A negative one means that the fault binds the guest. The record is for this charge alone, which needn't be the stable one.", "method": "r²SCAN, with plane waves and PAW, in a fixed periodic cell of 120 sites, in which the faults lie 19 Å apart and the guest 16.1 Å from its images. The learned potential PET-MAD, which knows no charge, relaxed 20 starts, with the guest or its neighbours pushed off each site. r²SCAN relaxed every atom, from each ideal site, shaken and without symmetry. The plane waves faded out smoothly about a cutoff of 390 eV, with Gaussian smearing of 0.01 eV, and energies are taken to zero width. The k-mesh was 2×2×1, shifted off Γ. The DFT code's search for lower electronic states ran on each final structure, and included magnetic ones. HSE06 and PBEsol repeated the main sites as single points on r²SCAN's structures, at 300 and 300 eV. The structures were scaled by 0.990 for PBEsol, which brings the pure host to that functional's own volume. There is no spin–orbit coupling, and no vibration or temperature. Neighbours are listed out to 3.46 Å, or to 1.22 times the nearest one's distance if that is more.", "known_errors": "No segregation energy has been checked against a measurement. Wider or longer cells moved ten guests' energies by 0.003 eV (3%) on average, and at most by 0.019. A search with about three times the starts, and harder shakes, changed one of 32 cases drawn at random by over 0.01 eV: an interstitial H, by 0.08. None of those guests had a lone pair.", "segregation_energy_on_the_site_nearest_the_fault's_middle_eV": {"r2SCAN": -0.004, "HSE06": -0.004, "PBEsol": -0.007}, "agreement": "Every method is within 0.01 of zero.", "sites": [{"height_ang": 0.48, "segregation_energy_eV": {"r2SCAN": -0.004, "HSE06": -0.004, "PBEsol": -0.007}, "r2SCAN": {"without_the_guest": {"stacking": "hexagonal", "neighbours_ang": "4 Te at 2.842", "bader_charge_e": 0.63}, "neighbours_ang": "3 Te at 2.804, 1 Te at 2.810", "move_off_the_site_ang": 0.01, "bader_charge_e": 1.6, "gap_on_a_mesh_that_misses_the_band_edges_eV": 2.15}}, {"height_ang": -3.32, "segregation_energy_eV": {"r2SCAN": -0.002, "HSE06": -0.001, "PBEsol": -0.003}, "r2SCAN": {"without_the_guest": {"stacking": "hexagonal", "neighbours_ang": "4 Te at 2.842", "bader_charge_e": 0.62}, "neighbours_ang": "4 Te at 2.805", "move_off_the_site_ang": 0.0, "bader_charge_e": 1.6, "gap_on_a_mesh_that_misses_the_band_edges_eV": 2.15}}, {"height_ang": 4.27, "segregation_energy_eV": {"r2SCAN": -0.002}, "r2SCAN": {"without_the_guest": {"stacking": "cubic", "neighbours_ang": "4 Te at 2.840", "bader_charge_e": 0.62}, "neighbours_ang": "4 Te at 2.803", "move_off_the_site_ang": 0.01, "bader_charge_e": 1.6, "gap_on_a_mesh_that_misses_the_band_edges_eV": 2.15}}, {"height_ang": -7.11, "segregation_energy_eV": {"r2SCAN": 0.002}, "r2SCAN": {"without_the_guest": {"stacking": "cubic", "neighbours_ang": "4 Te at 2.839", "bader_charge_e": 0.62}, "neighbours_ang": "4 Te at 2.802", "move_off_the_site_ang": 0.0, "bader_charge_e": 1.6, "gap_on_a_mesh_that_misses_the_band_edges_eV": 2.16}}, {"height_ang": 8.05, "role": "the reference", "stands_at_eV": 0.0, "r2SCAN": {"without_the_guest": {"stacking": "cubic", "neighbours_ang": "4 Te at 2.839", "bader_charge_e": 0.62}, "neighbours_ang": "4 Te at 2.802", "move_off_the_site_ang": 0.0, "bader_charge_e": 1.6, "gap_on_a_mesh_that_misses_the_band_edges_eV": 2.15}}], "change_in_the_fault's_energy_for_each_percent_of_those_sites_mJ_per_m2": {"about": "It's an estimate for dilute guests spread at random, with no segregation. One part sums the energies on the 3 atomic planes of Cd nearest the fault, and is uncertain by about 0.1, from the reference alone. The other is from the fault's own stress, as each per cent changes the lattice by −0.014%, taken as alike along all axes.", "r2SCAN": -0.1, "its_parts": {"from_the_sites": -0.1, "from_the_lattice": 0.0}}, "relaxation_volume_at_the_reference_from_the_cell's_pressure_r2SCAN_ang3": -3.0, "clean_fault_r2SCAN": {"energy_mJ_per_m2": 9.3, "expansion_along_the_normal_ang": 0.017, "volume_for_each_site_ang3": 35.28}, "perfect_crystal_r2SCAN": {"space_group": "F-43m (216)", "unstrained_cell_to_which_the_indices_refer": {"a_ang": 6.558, "b_ang": 6.558, "c_ang": 6.558, "alpha": 90.0, "beta": 90.0, "gamma": 90.0}, "bulk_modulus_at_fixed_shape_and_sites_GPa": 40, "unstrained_gap_eV": 1.17}, "structures_r2SCAN": {"about": "The atoms are those nearest the guest, in Å from it, with z along the fault's normal.", "cell_ang": [[13.911, -8.031, 0.0], [0.0, 16.063, 0.0], [0.0, 0.0, 18.946]], "at_a_height_of_0.48_ang": ["Mg 0.000 0.000 0.000", "Te -2.290 -1.322 -0.932", "Te 0.001 2.645 -0.932", "Te 2.290 -1.323 -0.932", "Te 0.001 0.000 2.810", "Cd 0.000 2.674 -3.778", "Cd -2.312 4.010 0.005", "Cd -2.315 -1.337 -3.778", "Cd 2.314 4.010 0.005", "Cd 2.317 -1.337 -3.778", "Cd -2.316 -4.008 0.006", "Cd -4.629 -0.003 0.005", "Cd 4.630 -0.003 0.005", "Cd 2.318 -4.008 0.005", "Cd -2.309 -1.333 3.792", "Cd 0.000 2.667 3.792", "Cd 2.311 -1.334 3.792", "Te 0.001 -0.001 -4.741"], "at_the_reference": ["Mg 0.000 0.000 0.000", "Te 0.000 0.000 2.802", "Te 2.289 1.321 -0.931", "Te 0.001 -2.643 -0.931", "Te -2.289 1.321 -0.931", "Cd 2.316 1.337 -3.773", "Cd 0.000 -2.675 -3.773", "Cd -2.316 1.337 -3.774", "Cd -2.311 -1.334 3.780", "Cd 2.311 -1.334 3.781", "Cd 0.000 2.668 3.780", "Cd 4.628 0.002 0.000", "Cd -2.311 -4.010 -0.001", "Cd -4.628 0.002 -0.001", "Cd 2.316 4.007 0.000", "Cd -2.317 4.007 0.000", "Cd 2.312 -4.011 0.000"]}, "run_times": ["r²SCAN relaxation of the perfect crystal, in the DFT code (2 atoms): 9 s on 8 vCPUs (AMD EPYC).", "r²SCAN relaxation of a fault, with single points of it and of the perfect crystal, in the DFT code (10 atoms): 30 s on 16 vCPUs (AMD EPYC).", "a search of a guest's sites and forms on the learned potential PET-MAD (120 atoms): 41 s on 16 vCPUs (Intel Xeon).", "r²SCAN runs of the wide cell without a guest, in the DFT code, 2 runs (120 atoms): 43 to 125 s each on 16 vCPUs (AMD EPYC, AMD EPYC 9755).", "r²SCAN relaxation and single point of a guest at one site, in the DFT code, 5 runs (120 atoms): 321 to 409 s each on 16 vCPUs (AMD EPYC, Intel Xeon).", "HSE06 single points on r²SCAN's structures, in the DFT code (120 atoms): 64 s on one H100.", "PBEsol search for the perfect crystal's volume, in the DFT code (2 atoms): 4 s on 8 vCPUs (AMD EPYC).", "PBEsol single points on r²SCAN's structures, in the DFT code, 3 runs (120 atoms): 125 to 158 s each on 16 vCPUs (Intel Xeon 6975P-C)."]}